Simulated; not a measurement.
{"series": "Thermal ALD on Mo(110) from MoCp(CO)2(NO)", "what_changes": "the co-reactant", "about": "These values are gathered from the members' own records, and the series may have further members that aren't given here. A pair of members is compared in the methods that have both. The methods disagree on it if two put it in opposite orders, each by more than any stated margin, and it's otherwise too close to tell if one is within that margin. Signs are counted likewise. A percentage is null where the mean size is within the margin. Agreement between methods doesn't show that they're right.", "quantities": [{"quantity": "the lowest temperature at which the film grows, limited or not, in K", "methods_and_checks": ["Our own mean-field simulations of thermal ALD on one face of the film, every 25 °C from 50 to 650 °C, with rate constants from plane-wave DFT: rev-vdW-DF2's structures and vibrations, and each functional's single points. Doses are 10 Pa of the precursor for 2 s and 100 Pa of each co-reactant for 10 s. optB88-vdW is close kin to rev-vdW-DF2, and RPBE has no dispersion, which can give a molecule a false barrier to landing. The model has only the film's own surface and buries free carbon only where a quantity says so, so it can miss the decomposition that ends a real window. It assumes that by-products never return, so that an uphill cycle can run, that a dose of Si or B limits itself, and that just one layer of a compound film can react in a cycle, and mixes freely. It also assumes that H and a co-reactant's own species don't crowd the precursor's, though in DFT's layers they do. Many windows rest on that, so a note gives rev-vdW-DF2's value with shared crowding where it differs. Each cycle has its own list of steps, whose choice can change a carbon-bearing precursor's growth hundreds of times, and decide whether there is any. A full layer can jam, since a step's products need their whole size in it, which can give a false lack of growth. Growth can be very sensitive to those sizes: making one residue 7% smaller cut one cycle's a hundredfold, and giving fragments that differ only in H their own sizes, in place of one, moved some onsets by over 200 K, in several functionals alike. Growth counts as the film's where it's near its composition, the precursor doesn't go on depositing with its residues, and no one foreign solid stays favoured, with over one atom a nm² of its foreign elements on the face, through all the doses (in unlimited growth, the precursor's) of the last cycle, or of most of the last ones where they swing. One usually is after some dose, so a real film may be impure. Growth doesn't count as self-limited where a longer dose of the precursor, or of a co-reactant with Al or Zn, was found to raise the deposit steeply, to several layers. All four functionals put every checked deposition from a halide, a carbonyl or RuO4 too far uphill, by about half of its enthalpy's mean size, so a lack of growth, or etching, may be false even where they agree. This model missed our pass mark against published processes (70% of each outcome right, and temperatures within 50 K, better than guessing their median and 75% in order). So did an earlier version, whose cases guided its changes. It ran at its own doses, on flat faces, and is fitted to no case, but wasn't built blind to any. Growth counted, self-limited or not, at any temperature that the paper tried, unless one foreign solid stayed favoured. The figures are rev-vdW-DF2's. Its new cases are too few for a pass. Of 6 processes that grew the metal, it grew it in 3, but all of those are just old cases with one more dose. In 6 that grew an oxide or a nitride, it grew no metal, but nothing else either. For 7 precursors, its temperatures of decomposition were a mean 219 K from the published ones (42% of the absolute temperature; +162 K with its sign), or 120 K (23%; +40 K) if their carbon can become graphite, against 85 K for guessing their median. Many of the published ones are only upper bounds, and one is disputed. On the old cases, which are no test of the changes, it grew the metal in 19 of the 24 that did (RPBE in 4, and rev-vdW-DF2 in 2 if every adsorbate crowds every other), and wrongly in 3 of the 11 that didn't. It was off by 78 K (16%; +58 K) in 18 lowest reported temperatures of growth, against 47 K for guessing, and by 267 K (50%; +255 K) in 8 of decomposition, or 126 K (24%; +37 K) with graphite, against 86 K. Temperatures outside 50 to 650 °C count as those ends, and without graphite 9 of the 15 precursors didn't decompose below 650 °C. Most of the processes that grew the metal burn the ligands of Ru, Rh or Ir, and none confirms the model's growth from a chloride, or of a silicide or an aluminide. The model also missed our pass mark on published processes for Co, Cu, Ni, Pt, W and four nitrides, with no silicide or aluminide among them. They were listed beforehand, but the model was then changed after runs on closely related cycles, and a few weren't calculated. In rev-vdW-DF2 it grew the metal in 13 of 15 that did (7 if every adsorbate crowds every other, and 4 in RPBE), though two of those were only a Cu precursor's own decomposition. The count stayed at 13 until more of nitrogen's steps were added, which made it 14, but that came after these results had been seen, so the gain is no test. It grew the metal in just 2 of 12 more that had been set aside as poorer tests. It grew a conducting nitride in 2 of 10 that did, and only from 450 °C. Of 28 that gave an oxide, another nitride or nothing, it wrongly grew the conductor in 11 (4 with that crowding), and nothing in 14. With O₂ or O₃ as the only co-reactant, all 12 processes of Co, Cu, Ni and W really gave oxides, but it gave the metal in 7. It was off by a mean 122 K (23% of the absolute temperature; +89 K with its sign) in 11 lowest reported temperatures of growth, most of all on the nitrides, against 79 K for guessing their median. In 11 temperatures of decomposition, many only bounds and none on Cu or Ni, it was off by 264 K (51%; +264 K), or 135 K (26%; +84 K) with graphite, against 66 K. Those figures count as 650 °C the 2 that didn't grow below that, and the 7 that didn't decompose (1 with graphite)."], "members": [{"member": "(CH3)2NNH2", "note": "None up to 923 K in rev-vdW-DF2, r²SCAN+rVV10, optB88-vdW and RPBE. The precursor's carbon has no sink in the model's main runs, so any that stays shuts the face, and limits the growth by assumption. A lack of deposition by the precursor alone, or a window's upper end, is therefore no sign that it's stable. In the other limit, if its carbon can also become graphite with no barrier, which may be too easy, the precursor alone first goes on depositing at 575 °C in rev-vdW-DF2. Only bare C atoms and chains become graphite, so any other fragments can jam the face, and delay that by over 100 K."}, {"member": "(CH3)3CNH2", "note": "None up to 923 K in rev-vdW-DF2, r²SCAN+rVV10, optB88-vdW and RPBE. The precursor's carbon has no sink in the model's main runs, so any that stays shuts the face, and limits the growth by assumption. A lack of deposition by the precursor alone, or a window's upper end, is therefore no sign that it's stable. In the other limit, if its carbon can also become graphite with no barrier, which may be too easy, the precursor alone first goes on depositing at 575 °C in rev-vdW-DF2. Only bare C atoms and chains become graphite, so any other fragments can jam the face, and delay that by over 100 K."}, {"member": "CH3CH(CH3)OH", "note": "None up to 923 K in rev-vdW-DF2, r²SCAN+rVV10, optB88-vdW and RPBE. The precursor's carbon has no sink in the model's main runs, so any that stays shuts the face, and limits the growth by assumption. A lack of deposition by the precursor alone, or a window's upper end, is therefore no sign that it's stable. In the other limit, if its carbon can also become graphite with no barrier, which may be too easy, the precursor alone first goes on depositing at 575 °C in rev-vdW-DF2. Only bare C atoms and chains become graphite, so any other fragments can jam the face, and delay that by over 100 K."}, {"member": "CH3CH2I and then H2", "note": "None up to 923 K in rev-vdW-DF2, r²SCAN+rVV10 and optB88-vdW. The cycles already deposit from 873 K in rev-vdW-DF2 (solid MoC), 898 K in r²SCAN+rVV10 (solid MoC) and 798 K in optB88-vdW (solid C), and only the favouring of that solid keeps this from counting. How much of it would form wasn't calculated. The precursor's carbon has no sink in the model's main runs, so any that stays shuts the face, and limits the growth by assumption. A lack of deposition by the precursor alone, or a window's upper end, is therefore no sign that it's stable. In the other limit, if its carbon can also become graphite with no barrier, which may be too easy, the precursor alone first goes on depositing at 575 °C in rev-vdW-DF2. Only bare C atoms and chains become graphite, so any other fragments can jam the face, and delay that by over 100 K.", "RPBE": 698.0}, {"member": "CH3CH2OH", "note": "None up to 923 K in rev-vdW-DF2, r²SCAN+rVV10, optB88-vdW and RPBE. The precursor's carbon has no sink in the model's main runs, so any that stays shuts the face, and limits the growth by assumption. A lack of deposition by the precursor alone, or a window's upper end, is therefore no sign that it's stable. In the other limit, if its carbon can also become graphite with no barrier, which may be too easy, the precursor alone first goes on depositing at 575 °C in rev-vdW-DF2. Only bare C atoms and chains become graphite, so any other fragments can jam the face, and delay that by over 100 K."}, {"member": "CH3OH", "note": "None up to 923 K in rev-vdW-DF2, r²SCAN+rVV10, optB88-vdW and RPBE. The cycles already deposit from 923 K in optB88-vdW (solid C), and only the favouring of that solid keeps this from counting. How much of it would form wasn't calculated. The precursor's carbon has no sink in the model's main runs, so any that stays shuts the face, and limits the growth by assumption. A lack of deposition by the precursor alone, or a window's upper end, is therefore no sign that it's stable. In the other limit, if its carbon can also become graphite with no barrier, which may be too easy, the precursor alone first goes on depositing at 575 °C in rev-vdW-DF2. Only bare C atoms and chains become graphite, so any other fragments can jam the face, and delay that by over 100 K."}, {"member": "H2", "note": "None up to 923 K in rev-vdW-DF2, r²SCAN+rVV10 and optB88-vdW. The cycles already deposit from 873 K in rev-vdW-DF2 (solid MoC), 898 K in r²SCAN+rVV10 (solid MoC) and 798 K in optB88-vdW (solid C), and only the favouring of that solid keeps this from counting. How much of it would form wasn't calculated. The precursor's carbon has no sink in the model's main runs, so any that stays shuts the face, and limits the growth by assumption. A lack of deposition by the precursor alone, or a window's upper end, is therefore no sign that it's stable. In the other limit, if its carbon can also become graphite with no barrier, which may be too easy, the precursor alone first goes on depositing at 575 °C in rev-vdW-DF2. Only bare C atoms and chains become graphite, so any other fragments can jam the face, and delay that by over 100 K.", "RPBE": 723.0}, {"member": "H2O", "note": "With shared crowding, none. The cycles already deposit from 648 K in rev-vdW-DF2 (solid MoC), 673 K in r²SCAN+rVV10 (solid MoC), 623 K in optB88-vdW (solid C) and 673 K in RPBE (solid C), and only the favouring of that solid keeps this from counting. How much of it would form wasn't calculated. The precursor's carbon has no sink in the model's main runs, so any that stays shuts the face, and limits the growth by assumption. A lack of deposition by the precursor alone, or a window's upper end, is therefore no sign that it's stable. In the other limit, if its carbon can also become graphite with no barrier, which may be too easy, the precursor alone first goes on depositing at 575 °C in rev-vdW-DF2. Only bare C atoms and chains become graphite, so any other fragments can jam the face, and delay that by over 100 K. Near or below the simulated amounts of O*, DFT's layers rebuild the face or react, so their saturation is unsure, and a real face may go on reacting.", "rev-vdW-DF2": 723.0, "r²SCAN+rVV10": 798.0, "optB88-vdW": 748.0, "RPBE": 798.0}, {"member": "H2O2", "note": "With shared crowding, none. The cycles already deposit from 623 K in rev-vdW-DF2 (solid MoO2), 623 K in r²SCAN+rVV10 (solid MoO2), 623 K in optB88-vdW (solid MoO2) and 573 K in RPBE (solid Mo4O11), and only the favouring of that solid keeps this from counting. How much of it would form wasn't calculated. The precursor's carbon has no sink in the model's main runs, so any that stays shuts the face, and limits the growth by assumption. A lack of deposition by the precursor alone, or a window's upper end, is therefore no sign that it's stable. In the other limit, if its carbon can also become graphite with no barrier, which may be too easy, the precursor alone first goes on depositing at 575 °C in rev-vdW-DF2. Only bare C atoms and chains become graphite, so any other fragments can jam the face, and delay that by over 100 K. At 375 °C in rev-vdW-DF2; 375 to 400 °C in r²SCAN+rVV10; 350 to 375 °C in optB88-vdW; 325 to 375 °C in RPBE the cycles don't settle, but swing, and their mean is given. Such swings need the model's uniform layer, and may not be real. Near or below the simulated amounts of O*, DFT's layers rebuild the face or react, so their saturation is unsure, and a real face may go on reacting.", "rev-vdW-DF2": 723.0, "r²SCAN+rVV10": 798.0, "optB88-vdW": 748.0, "RPBE": 748.0}, {"member": "HCHO", "note": "None up to 923 K in rev-vdW-DF2, r²SCAN+rVV10, optB88-vdW and RPBE. In rev-vdW-DF2 and optB88-vdW it may lie at a temperature above 673 K whose equations couldn't be integrated. The cycles already deposit from 773 K in rev-vdW-DF2 (solid C), 848 K in r²SCAN+rVV10 (solid C) and 773 K in optB88-vdW (solid C), and only the favouring of that solid keeps this from counting. How much of it would form wasn't calculated. The precursor's carbon has no sink in the model's main runs, so any that stays shuts the face, and limits the growth by assumption. A lack of deposition by the precursor alone, or a window's upper end, is therefore no sign that it's stable. In the other limit, if its carbon can also become graphite with no barrier, which may be too easy, the precursor alone first goes on depositing at 575 °C in rev-vdW-DF2. Only bare C atoms and chains become graphite, so any other fragments can jam the face, and delay that by over 100 K. In rev-vdW-DF2 the equations couldn't be integrated at some temperatures up to 400 °C, which count as giving no growth. Near or below the simulated amounts of C* and O*, DFT's layers rebuild the face or react, so their saturation is unsure, and a real face may go on reacting."}, {"member": "HCOOH", "note": "With shared crowding, none. At 500 °C rev-vdW-DF2 favours solid C after MoCp(CO)2(NO), by 1.13 eV an atom; and MoO2 after HCOOH, by 0.63 eV an atom. The model keeps such atoms on top, for another dose to remove, so a real film may be less pure, or that solid. The precursor's carbon has no sink in the model's main runs, so any that stays shuts the face, and limits the growth by assumption. A lack of deposition by the precursor alone, or a window's upper end, is therefore no sign that it's stable. In the other limit, if its carbon can also become graphite with no barrier, which may be too easy, the precursor alone first goes on depositing at 575 °C in rev-vdW-DF2. Only bare C atoms and chains become graphite, so any other fragments can jam the face, and delay that by over 100 K. Near or below the simulated amounts of O*, DFT's layers rebuild the face or react, so their saturation is unsure, and a real face may go on reacting.", "rev-vdW-DF2": 773.0, "r²SCAN+rVV10": 798.0, "optB88-vdW": 798.0, "RPBE": 723.0}, {"member": "HI and then H2", "note": "None up to 923 K in rev-vdW-DF2, r²SCAN+rVV10, optB88-vdW and RPBE. The cycles already deposit from 873 K in rev-vdW-DF2 (solid MoC), 798 K in optB88-vdW (solid C) and 598 K in RPBE (solid C), and only the favouring of that solid keeps this from counting. How much of it would form wasn't calculated. The precursor's carbon has no sink in the model's main runs, so any that stays shuts the face, and limits the growth by assumption. A lack of deposition by the precursor alone, or a window's upper end, is therefore no sign that it's stable. In the other limit, if its carbon can also become graphite with no barrier, which may be too easy, the precursor alone first goes on depositing at 575 °C in rev-vdW-DF2. Only bare C atoms and chains become graphite, so any other fragments can jam the face, and delay that by over 100 K."}, {"member": "N2H4", "note": "None up to 923 K in rev-vdW-DF2, r²SCAN+rVV10, optB88-vdW and RPBE. The cycles already deposit from 698 K in rev-vdW-DF2 (solid MoC), 773 K in r²SCAN+rVV10 (solid MoC), 673 K in optB88-vdW (solid C) and 848 K in RPBE (solid C), and only the favouring of that solid keeps this from counting. How much of it would form wasn't calculated. The precursor's carbon has no sink in the model's main runs, so any that stays shuts the face, and limits the growth by assumption. A lack of deposition by the precursor alone, or a window's upper end, is therefore no sign that it's stable. In the other limit, if its carbon can also become graphite with no barrier, which may be too easy, the precursor alone first goes on depositing at 575 °C in rev-vdW-DF2. Only bare C atoms and chains become graphite, so any other fragments can jam the face, and delay that by over 100 K. Near or below the simulated amounts of NH*, N* and O*, DFT's layers rebuild the face or react, so their saturation is unsure, and a real face may go on reacting."}, {"member": "N2O", "note": "With shared crowding, none. The cycles already deposit from 673 K in rev-vdW-DF2 (solid MoO2), 598 K in r²SCAN+rVV10 (solid MoO2), 673 K in optB88-vdW (solid MoO2) and 673 K in RPBE (solid Mo4O11), and only the favouring of that solid keeps this from counting. How much of it would form wasn't calculated. The precursor's carbon has no sink in the model's main runs, so any that stays shuts the face, and limits the growth by assumption. A lack of deposition by the precursor alone, or a window's upper end, is therefore no sign that it's stable. In the other limit, if its carbon can also become graphite with no barrier, which may be too easy, the precursor alone first goes on depositing at 575 °C in rev-vdW-DF2. Only bare C atoms and chains become graphite, so any other fragments can jam the face, and delay that by over 100 K. At 400 °C in rev-vdW-DF2; 400 to 425 °C in optB88-vdW; 375 °C in RPBE the cycles don't settle, but swing, and their mean is given. Such swings need the model's uniform layer, and may not be real. Near or below the simulated amounts of O*, DFT's layers rebuild the face or react, so their saturation is unsure, and a real face may go on reacting.", "rev-vdW-DF2": 723.0, "r²SCAN+rVV10": 773.0, "optB88-vdW": 698.0, "RPBE": 723.0}, {"member": "NH3", "note": "None up to 923 K in rev-vdW-DF2, r²SCAN+rVV10, optB88-vdW and RPBE. The cycles already deposit from 773 K in rev-vdW-DF2 (solid C), 773 K in r²SCAN+rVV10 (solid C) and 723 K in optB88-vdW (solid C), and only the favouring of that solid keeps this from counting. How much of it would form wasn't calculated. The precursor's carbon has no sink in the model's main runs, so any that stays shuts the face, and limits the growth by assumption. A lack of deposition by the precursor alone, or a window's upper end, is therefore no sign that it's stable. In the other limit, if its carbon can also become graphite with no barrier, which may be too easy, the precursor alone first goes on depositing at 575 °C in rev-vdW-DF2. Only bare C atoms and chains become graphite, so any other fragments can jam the face, and delay that by over 100 K."}, {"member": "NH3 and then H2", "note": "None up to 923 K in rev-vdW-DF2, r²SCAN+rVV10 and optB88-vdW. The cycles already deposit from 673 K in rev-vdW-DF2 (solid MoC), 748 K in r²SCAN+rVV10 (solid MoC) and 673 K in optB88-vdW (solid C), and only the favouring of that solid keeps this from counting. How much of it would form wasn't calculated. The precursor's carbon has no sink in the model's main runs, so any that stays shuts the face, and limits the growth by assumption. A lack of deposition by the precursor alone, or a window's upper end, is therefore no sign that it's stable. In the other limit, if its carbon can also become graphite with no barrier, which may be too easy, the precursor alone first goes on depositing at 575 °C in rev-vdW-DF2. Only bare C atoms and chains become graphite, so any other fragments can jam the face, and delay that by over 100 K. Near or below the simulated amounts of O*, DFT's layers rebuild the face or react, so their saturation is unsure, and a real face may go on reacting.", "RPBE": 698.0}, {"member": "O2", "note": "With shared crowding, none. The cycles already deposit from 548 K in rev-vdW-DF2 (solid MoO2), 573 K in r²SCAN+rVV10 (solid MoO2), 548 K in optB88-vdW (solid MoO2) and 573 K in RPBE (solid Mo4O11), and only the favouring of that solid keeps this from counting. How much of it would form wasn't calculated. With O2 or O3 alone, all 12 checked published processes of Co, Cu, Ni and W gave oxides, which can't grow in these cycles, so the growth of metallic Mo is probably false. The precursor's carbon has no sink in the model's main runs, so any that stays shuts the face, and limits the growth by assumption. A lack of deposition by the precursor alone, or a window's upper end, is therefore no sign that it's stable. In the other limit, if its carbon can also become graphite with no barrier, which may be too easy, the precursor alone first goes on depositing at 575 °C in rev-vdW-DF2. Only bare C atoms and chains become graphite, so any other fragments can jam the face, and delay that by over 100 K. At 275 to 300, 350 and 400 °C in rev-vdW-DF2; 375 to 400 °C in r²SCAN+rVV10; 275 and 325 to 350 °C in optB88-vdW; 325 and 375 °C in RPBE the cycles don't settle, but swing, and their mean is given. Such swings need the model's uniform layer, and may not be real. Near or below the simulated amounts of O*, DFT's layers rebuild the face or react, so their saturation is unsure, and a real face may go on reacting.", "rev-vdW-DF2": 723.0, "r²SCAN+rVV10": 798.0, "optB88-vdW": 748.0, "RPBE": 748.0}, {"member": "O2 and then CH3OH", "note": "With shared crowding, none. The cycles already deposit from 573 K in rev-vdW-DF2 (solid MoO2), 598 K in r²SCAN+rVV10 (solid MoO2), 573 K in optB88-vdW (solid MoO2) and 573 K in RPBE (solid Mo4O11), and only the favouring of that solid keeps this from counting. How much of it would form wasn't calculated. At 375 °C rev-vdW-DF2 favours solid C after MoCp(CO)2(NO), by 1.08 eV an atom; and MoO2 after O2, by 1.53 eV an atom; and MoC after CH3OH, by 0.33 eV an atom. The model keeps such atoms on top, for another dose to remove, so a real film may be less pure, or that solid. The precursor's carbon has no sink in the model's main runs, so any that stays shuts the face, and limits the growth by assumption. A lack of deposition by the precursor alone, or a window's upper end, is therefore no sign that it's stable. In the other limit, if its carbon can also become graphite with no barrier, which may be too easy, the precursor alone first goes on depositing at 575 °C in rev-vdW-DF2. Only bare C atoms and chains become graphite, so any other fragments can jam the face, and delay that by over 100 K. At 325 °C in RPBE the cycles don't settle, but swing, and their mean is given. Such swings need the model's uniform layer, and may not be real. Near or below the simulated amounts of O*, DFT's layers rebuild the face or react, so their saturation is unsure, and a real face may go on reacting.", "rev-vdW-DF2": 598.0, "r²SCAN+rVV10": 698.0, "optB88-vdW": 698.0, "RPBE": 598.0}, {"member": "O2 and then H2", "note": "With shared crowding, none. The cycles already deposit from 573 K in rev-vdW-DF2 (solid MoO2), 598 K in r²SCAN+rVV10 (solid MoO2), 573 K in optB88-vdW (solid MoO2) and 573 K in RPBE (solid Mo4O11), and only the favouring of that solid keeps this from counting. How much of it would form wasn't calculated. At 375 °C, in most or all of the last cycles, rev-vdW-DF2 favours solid C after MoCp(CO)2(NO), by 0.91 eV an atom; and MoO2 after O2, by 1.53 eV an atom. The model keeps such atoms on top, for another dose to remove, so a real film may be less pure, or that solid. The precursor's carbon has no sink in the model's main runs, so any that stays shuts the face, and limits the growth by assumption. A lack of deposition by the precursor alone, or a window's upper end, is therefore no sign that it's stable. In the other limit, if its carbon can also become graphite with no barrier, which may be too easy, the precursor alone first goes on depositing at 575 °C in rev-vdW-DF2. Only bare C atoms and chains become graphite, so any other fragments can jam the face, and delay that by over 100 K. At 375 to 400 °C in rev-vdW-DF2; 375 to 400 °C in r²SCAN+rVV10; 325 °C in optB88-vdW; 325 °C in RPBE the cycles don't settle, but swing, and their mean is given. Such swings need the model's uniform layer, and may not be real. Near or below the simulated amounts of O*, DFT's layers rebuild the face or react, so their saturation is unsure, and a real face may go on reacting.", "rev-vdW-DF2": 598.0, "r²SCAN+rVV10": 673.0, "optB88-vdW": 598.0, "RPBE": 598.0}, {"member": "O2 and then NH3", "note": "With shared crowding, none. The cycles already deposit from 648 K in rev-vdW-DF2 (solid MoO2), 598 K in r²SCAN+rVV10 (solid MoO2), 623 K in optB88-vdW (solid MoO2) and 648 K in RPBE (solid MoN), and only the favouring of that solid keeps this from counting. How much of it would form wasn't calculated. The precursor's carbon has no sink in the model's main runs, so any that stays shuts the face, and limits the growth by assumption. A lack of deposition by the precursor alone, or a window's upper end, is therefore no sign that it's stable. In the other limit, if its carbon can also become graphite with no barrier, which may be too easy, the precursor alone first goes on depositing at 575 °C in rev-vdW-DF2. Only bare C atoms and chains become graphite, so any other fragments can jam the face, and delay that by over 100 K. At 400 °C in rev-vdW-DF2; 375 to 400 and 450 °C in optB88-vdW; 375 °C in RPBE the cycles don't settle, but swing, and their mean is given. Such swings need the model's uniform layer, and may not be real. Near or below the simulated amounts of O*, DFT's layers rebuild the face or react, so their saturation is unsure, and a real face may go on reacting.", "rev-vdW-DF2": 798.0, "r²SCAN+rVV10": 848.0, "optB88-vdW": 723.0, "RPBE": 723.0}, {"member": "O3", "note": "With shared crowding, none. The cycles already deposit from 548 K in rev-vdW-DF2 (solid MoO2), 548 K in r²SCAN+rVV10 (solid MoO2), 548 K in optB88-vdW (solid MoO2) and 573 K in RPBE (solid Mo4O11), and only the favouring of that solid keeps this from counting. How much of it would form wasn't calculated. With O2 or O3 alone, all 12 checked published processes of Co, Cu, Ni and W gave oxides, which can't grow in these cycles, so the growth of metallic Mo is probably false. The precursor's carbon has no sink in the model's main runs, so any that stays shuts the face, and limits the growth by assumption. A lack of deposition by the precursor alone, or a window's upper end, is therefore no sign that it's stable. In the other limit, if its carbon can also become graphite with no barrier, which may be too easy, the precursor alone first goes on depositing at 575 °C in rev-vdW-DF2. Only bare C atoms and chains become graphite, so any other fragments can jam the face, and delay that by over 100 K. At 275 and 450 °C in rev-vdW-DF2; 350 °C in r²SCAN+rVV10; 275 °C in optB88-vdW; 300 °C in RPBE the cycles don't settle, but swing, and their mean is given. Such swings need the model's uniform layer, and may not be real. Near or below the simulated amounts of O*, DFT's layers rebuild the face or react, so their saturation is unsure, and a real face may go on reacting.", "rev-vdW-DF2": 723.0, "r²SCAN+rVV10": 798.0, "optB88-vdW": 723.0, "RPBE": 748.0}, {"member": "O3 and then H2", "note": "With shared crowding, none. The cycles already deposit from 548 K in rev-vdW-DF2 (solid MoO2), 573 K in r²SCAN+rVV10 (solid MoO2) and 523 K in optB88-vdW (solid MoO2), and only the favouring of that solid keeps this from counting. How much of it would form wasn't calculated. At 350 °C, in most or all of the last cycles, rev-vdW-DF2 favours solid C after MoCp(CO)2(NO), by 0.64 eV an atom; and MoO2 after O3, by 1.69 eV an atom; and Mo2C after H2, by 0.09 eV an atom. The model keeps such atoms on top, for another dose to remove, so a real film may be less pure, or that solid. The precursor's carbon has no sink in the model's main runs, so any that stays shuts the face, and limits the growth by assumption. A lack of deposition by the precursor alone, or a window's upper end, is therefore no sign that it's stable. In the other limit, if its carbon can also become graphite with no barrier, which may be too easy, the precursor alone first goes on depositing at 575 °C in rev-vdW-DF2. Only bare C atoms and chains become graphite, so any other fragments can jam the face, and delay that by over 100 K. At 375 to 400 °C in rev-vdW-DF2; 400 °C in r²SCAN+rVV10; 250 and 375 °C in optB88-vdW; 300 °C in RPBE the cycles don't settle, but swing, and their mean is given. Such swings need the model's uniform layer, and may not be real. Near or below the simulated amounts of O*, DFT's layers rebuild the face or react, so their saturation is unsure, and a real face may go on reacting.", "rev-vdW-DF2": 573.0, "r²SCAN+rVV10": 598.0, "optB88-vdW": 598.0, "RPBE": 573.0}, {"member": "chd", "note": "None up to 923 K in rev-vdW-DF2, r²SCAN+rVV10, optB88-vdW and RPBE. The precursor's carbon has no sink in the model's main runs, so any that stays shuts the face, and limits the growth by assumption. A lack of deposition by the precursor alone, or a window's upper end, is therefore no sign that it's stable. In the other limit, if its carbon can also become graphite with no barrier, which may be too easy, the precursor alone first goes on depositing at 575 °C in rev-vdW-DF2. Only bare C atoms and chains become graphite, so any other fragments can jam the face, and delay that by over 100 K."}], "agreement": {"margin": 25.0, "all methods but RPBE": {"on_each_member's_sign": {"agree": 10, "disagree": 0}, "on_each_pair's_order": {"agree": 18, "disagree": 1, "too_close_to_tell": 26}}, "all methods": {"on_each_member's_sign": {"agree": 10, "disagree": 0}, "on_each_pair's_order": {"agree": 18, "disagree": 3, "too_close_to_tell": 24}}, "r²SCAN+rVV10 against rev-vdW-DF2": {"on_each_member's_sign": {"agree": 10, "disagree": 0}, "on_each_pair's_order": {"agree": 26, "disagree": 0, "too_close_to_tell": 19}, "mean_difference": 62.5, "mean_absolute_difference_as_percent_of_the_mean_size": 9.0, "mean_absolute_difference_in_changes_between_members_as_percent_of_their_mean_size": 31.6}, "optB88-vdW against rev-vdW-DF2": {"on_each_member's_sign": {"agree": 10, "disagree": 0}, "on_each_pair's_order": {"agree": 23, "disagree": 0, "too_close_to_tell": 22}, "mean_difference": 12.5, "mean_absolute_difference_as_percent_of_the_mean_size": 4.7, "mean_absolute_difference_in_changes_between_members_as_percent_of_their_mean_size": 54.8}, "RPBE against rev-vdW-DF2": {"on_each_member's_sign": {"agree": 10, "disagree": 0}, "on_each_pair's_order": {"agree": 21, "disagree": 2, "too_close_to_tell": 22}, "mean_difference": 2.5, "mean_absolute_difference_as_percent_of_the_mean_size": 4.0, "mean_absolute_difference_in_changes_between_members_as_percent_of_their_mean_size": 53.5}}}, {"quantity": "the width of the film's window of self-limited growth up to 400 °C, in K (25 for each temperature in it)", "methods_and_checks": ["Our own mean-field simulations of thermal ALD on one face of the film, every 25 °C from 50 to 650 °C, with rate constants from plane-wave DFT: rev-vdW-DF2's structures and vibrations, and each functional's single points. Doses are 10 Pa of the precursor for 2 s and 100 Pa of each co-reactant for 10 s. optB88-vdW is close kin to rev-vdW-DF2, and RPBE has no dispersion, which can give a molecule a false barrier to landing. The model has only the film's own surface and buries free carbon only where a quantity says so, so it can miss the decomposition that ends a real window. It assumes that by-products never return, so that an uphill cycle can run, that a dose of Si or B limits itself, and that just one layer of a compound film can react in a cycle, and mixes freely. It also assumes that H and a co-reactant's own species don't crowd the precursor's, though in DFT's layers they do. Many windows rest on that, so a note gives rev-vdW-DF2's value with shared crowding where it differs. Each cycle has its own list of steps, whose choice can change a carbon-bearing precursor's growth hundreds of times, and decide whether there is any. A full layer can jam, since a step's products need their whole size in it, which can give a false lack of growth. Growth can be very sensitive to those sizes: making one residue 7% smaller cut one cycle's a hundredfold, and giving fragments that differ only in H their own sizes, in place of one, moved some onsets by over 200 K, in several functionals alike. Growth counts as the film's where it's near its composition, the precursor doesn't go on depositing with its residues, and no one foreign solid stays favoured, with over one atom a nm² of its foreign elements on the face, through all the doses (in unlimited growth, the precursor's) of the last cycle, or of most of the last ones where they swing. One usually is after some dose, so a real film may be impure. Growth doesn't count as self-limited where a longer dose of the precursor, or of a co-reactant with Al or Zn, was found to raise the deposit steeply, to several layers. All four functionals put every checked deposition from a halide, a carbonyl or RuO4 too far uphill, by about half of its enthalpy's mean size, so a lack of growth, or etching, may be false even where they agree. This model missed our pass mark against published processes (70% of each outcome right, and temperatures within 50 K, better than guessing their median and 75% in order). So did an earlier version, whose cases guided its changes. It ran at its own doses, on flat faces, and is fitted to no case, but wasn't built blind to any. Growth counted, self-limited or not, at any temperature that the paper tried, unless one foreign solid stayed favoured. The figures are rev-vdW-DF2's. Its new cases are too few for a pass. Of 6 processes that grew the metal, it grew it in 3, but all of those are just old cases with one more dose. In 6 that grew an oxide or a nitride, it grew no metal, but nothing else either. For 7 precursors, its temperatures of decomposition were a mean 219 K from the published ones (42% of the absolute temperature; +162 K with its sign), or 120 K (23%; +40 K) if their carbon can become graphite, against 85 K for guessing their median. Many of the published ones are only upper bounds, and one is disputed. On the old cases, which are no test of the changes, it grew the metal in 19 of the 24 that did (RPBE in 4, and rev-vdW-DF2 in 2 if every adsorbate crowds every other), and wrongly in 3 of the 11 that didn't. It was off by 78 K (16%; +58 K) in 18 lowest reported temperatures of growth, against 47 K for guessing, and by 267 K (50%; +255 K) in 8 of decomposition, or 126 K (24%; +37 K) with graphite, against 86 K. Temperatures outside 50 to 650 °C count as those ends, and without graphite 9 of the 15 precursors didn't decompose below 650 °C. Most of the processes that grew the metal burn the ligands of Ru, Rh or Ir, and none confirms the model's growth from a chloride, or of a silicide or an aluminide. The model also missed our pass mark on published processes for Co, Cu, Ni, Pt, W and four nitrides, with no silicide or aluminide among them. They were listed beforehand, but the model was then changed after runs on closely related cycles, and a few weren't calculated. In rev-vdW-DF2 it grew the metal in 13 of 15 that did (7 if every adsorbate crowds every other, and 4 in RPBE), though two of those were only a Cu precursor's own decomposition. The count stayed at 13 until more of nitrogen's steps were added, which made it 14, but that came after these results had been seen, so the gain is no test. It grew the metal in just 2 of 12 more that had been set aside as poorer tests. It grew a conducting nitride in 2 of 10 that did, and only from 450 °C. Of 28 that gave an oxide, another nitride or nothing, it wrongly grew the conductor in 11 (4 with that crowding), and nothing in 14. With O₂ or O₃ as the only co-reactant, all 12 processes of Co, Cu, Ni and W really gave oxides, but it gave the metal in 7. It was off by a mean 122 K (23% of the absolute temperature; +89 K with its sign) in 11 lowest reported temperatures of growth, most of all on the nitrides, against 79 K for guessing their median. In 11 temperatures of decomposition, many only bounds and none on Cu or Ni, it was off by 264 K (51%; +264 K), or 135 K (26%; +84 K) with graphite, against 66 K. Those figures count as 650 °C the 2 that didn't grow below that, and the 7 that didn't decompose (1 with graphite)."], "members": [{"member": "(CH3)2NNH2", "note": "The precursor's carbon has no sink in the model's main runs, so any that stays shuts the face, and limits the growth by assumption. A lack of deposition by the precursor alone, or a window's upper end, is therefore no sign that it's stable. In the other limit, if its carbon can also become graphite with no barrier, which may be too easy, the precursor alone first goes on depositing at 575 °C in rev-vdW-DF2. Only bare C atoms and chains become graphite, so any other fragments can jam the face, and delay that by over 100 K.", "rev-vdW-DF2": 0.0, "r²SCAN+rVV10": 0.0, "optB88-vdW": 0.0, "RPBE": 0.0}, {"member": "(CH3)3CNH2", "note": "The precursor's carbon has no sink in the model's main runs, so any that stays shuts the face, and limits the growth by assumption. A lack of deposition by the precursor alone, or a window's upper end, is therefore no sign that it's stable. In the other limit, if its carbon can also become graphite with no barrier, which may be too easy, the precursor alone first goes on depositing at 575 °C in rev-vdW-DF2. Only bare C atoms and chains become graphite, so any other fragments can jam the face, and delay that by over 100 K.", "rev-vdW-DF2": 0.0, "r²SCAN+rVV10": 0.0, "optB88-vdW": 0.0, "RPBE": 0.0}, {"member": "CH3CH(CH3)OH", "note": "The precursor's carbon has no sink in the model's main runs, so any that stays shuts the face, and limits the growth by assumption. A lack of deposition by the precursor alone, or a window's upper end, is therefore no sign that it's stable. In the other limit, if its carbon can also become graphite with no barrier, which may be too easy, the precursor alone first goes on depositing at 575 °C in rev-vdW-DF2. Only bare C atoms and chains become graphite, so any other fragments can jam the face, and delay that by over 100 K.", "rev-vdW-DF2": 0.0, "r²SCAN+rVV10": 0.0, "optB88-vdW": 0.0, "RPBE": 0.0}, {"member": "CH3CH2I and then H2", "note": "The precursor's carbon has no sink in the model's main runs, so any that stays shuts the face, and limits the growth by assumption. A lack of deposition by the precursor alone, or a window's upper end, is therefore no sign that it's stable. In the other limit, if its carbon can also become graphite with no barrier, which may be too easy, the precursor alone first goes on depositing at 575 °C in rev-vdW-DF2. Only bare C atoms and chains become graphite, so any other fragments can jam the face, and delay that by over 100 K.", "rev-vdW-DF2": 0.0, "r²SCAN+rVV10": 0.0, "optB88-vdW": 0.0, "RPBE": 0.0}, {"member": "CH3CH2OH", "note": "The precursor's carbon has no sink in the model's main runs, so any that stays shuts the face, and limits the growth by assumption. A lack of deposition by the precursor alone, or a window's upper end, is therefore no sign that it's stable. In the other limit, if its carbon can also become graphite with no barrier, which may be too easy, the precursor alone first goes on depositing at 575 °C in rev-vdW-DF2. Only bare C atoms and chains become graphite, so any other fragments can jam the face, and delay that by over 100 K.", "rev-vdW-DF2": 0.0, "r²SCAN+rVV10": 0.0, "optB88-vdW": 0.0, "RPBE": 0.0}, {"member": "CH3OH", "note": "The precursor's carbon has no sink in the model's main runs, so any that stays shuts the face, and limits the growth by assumption. A lack of deposition by the precursor alone, or a window's upper end, is therefore no sign that it's stable. In the other limit, if its carbon can also become graphite with no barrier, which may be too easy, the precursor alone first goes on depositing at 575 °C in rev-vdW-DF2. Only bare C atoms and chains become graphite, so any other fragments can jam the face, and delay that by over 100 K.", "rev-vdW-DF2": 0.0, "r²SCAN+rVV10": 0.0, "optB88-vdW": 0.0, "RPBE": 0.0}, {"member": "H2", "note": "The precursor's carbon has no sink in the model's main runs, so any that stays shuts the face, and limits the growth by assumption. A lack of deposition by the precursor alone, or a window's upper end, is therefore no sign that it's stable. In the other limit, if its carbon can also become graphite with no barrier, which may be too easy, the precursor alone first goes on depositing at 575 °C in rev-vdW-DF2. Only bare C atoms and chains become graphite, so any other fragments can jam the face, and delay that by over 100 K.", "rev-vdW-DF2": 0.0, "r²SCAN+rVV10": 0.0, "optB88-vdW": 0.0, "RPBE": 0.0}, {"member": "H2O", "note": "The precursor's carbon has no sink in the model's main runs, so any that stays shuts the face, and limits the growth by assumption. A lack of deposition by the precursor alone, or a window's upper end, is therefore no sign that it's stable. In the other limit, if its carbon can also become graphite with no barrier, which may be too easy, the precursor alone first goes on depositing at 575 °C in rev-vdW-DF2. Only bare C atoms and chains become graphite, so any other fragments can jam the face, and delay that by over 100 K. Near or below the simulated amounts of O*, DFT's layers rebuild the face or react, so their saturation is unsure, and a real face may go on reacting.", "rev-vdW-DF2": 0.0, "r²SCAN+rVV10": 0.0, "optB88-vdW": 0.0, "RPBE": 0.0}, {"member": "H2O2", "note": "The precursor's carbon has no sink in the model's main runs, so any that stays shuts the face, and limits the growth by assumption. A lack of deposition by the precursor alone, or a window's upper end, is therefore no sign that it's stable. In the other limit, if its carbon can also become graphite with no barrier, which may be too easy, the precursor alone first goes on depositing at 575 °C in rev-vdW-DF2. Only bare C atoms and chains become graphite, so any other fragments can jam the face, and delay that by over 100 K. At 375 °C in rev-vdW-DF2; 375 to 400 °C in r²SCAN+rVV10; 350 to 375 °C in optB88-vdW; 325 to 375 °C in RPBE the cycles don't settle, but swing, and their mean is given. Such swings need the model's uniform layer, and may not be real. Near or below the simulated amounts of O*, DFT's layers rebuild the face or react, so their saturation is unsure, and a real face may go on reacting.", "rev-vdW-DF2": 0.0, "r²SCAN+rVV10": 0.0, "optB88-vdW": 0.0, "RPBE": 0.0}, {"member": "HCHO", "note": "The precursor's carbon has no sink in the model's main runs, so any that stays shuts the face, and limits the growth by assumption. A lack of deposition by the precursor alone, or a window's upper end, is therefore no sign that it's stable. In the other limit, if its carbon can also become graphite with no barrier, which may be too easy, the precursor alone first goes on depositing at 575 °C in rev-vdW-DF2. Only bare C atoms and chains become graphite, so any other fragments can jam the face, and delay that by over 100 K. In rev-vdW-DF2 the equations couldn't be integrated at some temperatures up to 400 °C, which count as giving no growth. Near or below the simulated amounts of C* and O*, DFT's layers rebuild the face or react, so their saturation is unsure, and a real face may go on reacting.", "rev-vdW-DF2": 0.0, "r²SCAN+rVV10": 0.0, "optB88-vdW": 0.0, "RPBE": 0.0}, {"member": "HCOOH", "note": "The precursor's carbon has no sink in the model's main runs, so any that stays shuts the face, and limits the growth by assumption. A lack of deposition by the precursor alone, or a window's upper end, is therefore no sign that it's stable. In the other limit, if its carbon can also become graphite with no barrier, which may be too easy, the precursor alone first goes on depositing at 575 °C in rev-vdW-DF2. Only bare C atoms and chains become graphite, so any other fragments can jam the face, and delay that by over 100 K. Near or below the simulated amounts of O*, DFT's layers rebuild the face or react, so their saturation is unsure, and a real face may go on reacting.", "rev-vdW-DF2": 0.0, "r²SCAN+rVV10": 0.0, "optB88-vdW": 0.0, "RPBE": 0.0}, {"member": "HI and then H2", "note": "The precursor's carbon has no sink in the model's main runs, so any that stays shuts the face, and limits the growth by assumption. A lack of deposition by the precursor alone, or a window's upper end, is therefore no sign that it's stable. In the other limit, if its carbon can also become graphite with no barrier, which may be too easy, the precursor alone first goes on depositing at 575 °C in rev-vdW-DF2. Only bare C atoms and chains become graphite, so any other fragments can jam the face, and delay that by over 100 K.", "rev-vdW-DF2": 0.0, "r²SCAN+rVV10": 0.0, "optB88-vdW": 0.0, "RPBE": 0.0}, {"member": "N2H4", "note": "The precursor's carbon has no sink in the model's main runs, so any that stays shuts the face, and limits the growth by assumption. A lack of deposition by the precursor alone, or a window's upper end, is therefore no sign that it's stable. In the other limit, if its carbon can also become graphite with no barrier, which may be too easy, the precursor alone first goes on depositing at 575 °C in rev-vdW-DF2. Only bare C atoms and chains become graphite, so any other fragments can jam the face, and delay that by over 100 K. Near or below the simulated amounts of NH*, N* and O*, DFT's layers rebuild the face or react, so their saturation is unsure, and a real face may go on reacting.", "rev-vdW-DF2": 0.0, "r²SCAN+rVV10": 0.0, "optB88-vdW": 0.0, "RPBE": 0.0}, {"member": "N2O", "note": "The precursor's carbon has no sink in the model's main runs, so any that stays shuts the face, and limits the growth by assumption. A lack of deposition by the precursor alone, or a window's upper end, is therefore no sign that it's stable. In the other limit, if its carbon can also become graphite with no barrier, which may be too easy, the precursor alone first goes on depositing at 575 °C in rev-vdW-DF2. Only bare C atoms and chains become graphite, so any other fragments can jam the face, and delay that by over 100 K. At 400 °C in rev-vdW-DF2; 400 to 425 °C in optB88-vdW; 375 °C in RPBE the cycles don't settle, but swing, and their mean is given. Such swings need the model's uniform layer, and may not be real. Near or below the simulated amounts of O*, DFT's layers rebuild the face or react, so their saturation is unsure, and a real face may go on reacting.", "rev-vdW-DF2": 0.0, "r²SCAN+rVV10": 0.0, "optB88-vdW": 0.0, "RPBE": 0.0}, {"member": "NH3", "note": "The precursor's carbon has no sink in the model's main runs, so any that stays shuts the face, and limits the growth by assumption. A lack of deposition by the precursor alone, or a window's upper end, is therefore no sign that it's stable. In the other limit, if its carbon can also become graphite with no barrier, which may be too easy, the precursor alone first goes on depositing at 575 °C in rev-vdW-DF2. Only bare C atoms and chains become graphite, so any other fragments can jam the face, and delay that by over 100 K.", "rev-vdW-DF2": 0.0, "r²SCAN+rVV10": 0.0, "optB88-vdW": 0.0, "RPBE": 0.0}, {"member": "NH3 and then H2", "note": "The precursor's carbon has no sink in the model's main runs, so any that stays shuts the face, and limits the growth by assumption. A lack of deposition by the precursor alone, or a window's upper end, is therefore no sign that it's stable. In the other limit, if its carbon can also become graphite with no barrier, which may be too easy, the precursor alone first goes on depositing at 575 °C in rev-vdW-DF2. Only bare C atoms and chains become graphite, so any other fragments can jam the face, and delay that by over 100 K. Near or below the simulated amounts of O*, DFT's layers rebuild the face or react, so their saturation is unsure, and a real face may go on reacting.", "rev-vdW-DF2": 0.0, "r²SCAN+rVV10": 0.0, "optB88-vdW": 0.0, "RPBE": 0.0}, {"member": "O2", "note": "With O2 or O3 alone, all 12 checked published processes of Co, Cu, Ni and W gave oxides, which can't grow in these cycles, so the growth of metallic Mo is probably false. The precursor's carbon has no sink in the model's main runs, so any that stays shuts the face, and limits the growth by assumption. A lack of deposition by the precursor alone, or a window's upper end, is therefore no sign that it's stable. In the other limit, if its carbon can also become graphite with no barrier, which may be too easy, the precursor alone first goes on depositing at 575 °C in rev-vdW-DF2. Only bare C atoms and chains become graphite, so any other fragments can jam the face, and delay that by over 100 K. At 275 to 300, 350 and 400 °C in rev-vdW-DF2; 375 to 400 °C in r²SCAN+rVV10; 275 and 325 to 350 °C in optB88-vdW; 325 and 375 °C in RPBE the cycles don't settle, but swing, and their mean is given. Such swings need the model's uniform layer, and may not be real. Near or below the simulated amounts of O*, DFT's layers rebuild the face or react, so their saturation is unsure, and a real face may go on reacting.", "rev-vdW-DF2": 0.0, "r²SCAN+rVV10": 0.0, "optB88-vdW": 0.0, "RPBE": 0.0}, {"member": "O2 and then CH3OH", "note": "With shared crowding, 0 K. At 375 °C rev-vdW-DF2 favours solid C after MoCp(CO)2(NO), by 1.08 eV an atom; and MoO2 after O2, by 1.53 eV an atom; and MoC after CH3OH, by 0.33 eV an atom. The model keeps such atoms on top, for another dose to remove, so a real film may be less pure, or that solid. The precursor's carbon has no sink in the model's main runs, so any that stays shuts the face, and limits the growth by assumption. A lack of deposition by the precursor alone, or a window's upper end, is therefore no sign that it's stable. In the other limit, if its carbon can also become graphite with no barrier, which may be too easy, the precursor alone first goes on depositing at 575 °C in rev-vdW-DF2. Only bare C atoms and chains become graphite, so any other fragments can jam the face, and delay that by over 100 K. At 325 °C in RPBE the cycles don't settle, but swing, and their mean is given. Such swings need the model's uniform layer, and may not be real. Near or below the simulated amounts of O*, DFT's layers rebuild the face or react, so their saturation is unsure, and a real face may go on reacting.", "rev-vdW-DF2": 100.0, "r²SCAN+rVV10": 0.0, "optB88-vdW": 0.0, "RPBE": 100.0}, {"member": "O2 and then H2", "note": "With shared crowding, 0 K. At 375 °C, in most or all of the last cycles, rev-vdW-DF2 favours solid C after MoCp(CO)2(NO), by 0.91 eV an atom; and MoO2 after O2, by 1.53 eV an atom. The model keeps such atoms on top, for another dose to remove, so a real film may be less pure, or that solid. The precursor's carbon has no sink in the model's main runs, so any that stays shuts the face, and limits the growth by assumption. A lack of deposition by the precursor alone, or a window's upper end, is therefore no sign that it's stable. In the other limit, if its carbon can also become graphite with no barrier, which may be too easy, the precursor alone first goes on depositing at 575 °C in rev-vdW-DF2. Only bare C atoms and chains become graphite, so any other fragments can jam the face, and delay that by over 100 K. At 375 to 400 °C in rev-vdW-DF2; 375 to 400 °C in r²SCAN+rVV10; 325 °C in optB88-vdW; 325 °C in RPBE the cycles don't settle, but swing, and their mean is given. Such swings need the model's uniform layer, and may not be real. Near or below the simulated amounts of O*, DFT's layers rebuild the face or react, so their saturation is unsure, and a real face may go on reacting.", "rev-vdW-DF2": 100.0, "r²SCAN+rVV10": 25.0, "optB88-vdW": 100.0, "RPBE": 100.0}, {"member": "O2 and then NH3", "note": "The precursor's carbon has no sink in the model's main runs, so any that stays shuts the face, and limits the growth by assumption. A lack of deposition by the precursor alone, or a window's upper end, is therefore no sign that it's stable. In the other limit, if its carbon can also become graphite with no barrier, which may be too easy, the precursor alone first goes on depositing at 575 °C in rev-vdW-DF2. Only bare C atoms and chains become graphite, so any other fragments can jam the face, and delay that by over 100 K. At 400 °C in rev-vdW-DF2; 375 to 400 and 450 °C in optB88-vdW; 375 °C in RPBE the cycles don't settle, but swing, and their mean is given. Such swings need the model's uniform layer, and may not be real. Near or below the simulated amounts of O*, DFT's layers rebuild the face or react, so their saturation is unsure, and a real face may go on reacting.", "rev-vdW-DF2": 0.0, "r²SCAN+rVV10": 0.0, "optB88-vdW": 0.0, "RPBE": 0.0}, {"member": "O3", "note": "With O2 or O3 alone, all 12 checked published processes of Co, Cu, Ni and W gave oxides, which can't grow in these cycles, so the growth of metallic Mo is probably false. The precursor's carbon has no sink in the model's main runs, so any that stays shuts the face, and limits the growth by assumption. A lack of deposition by the precursor alone, or a window's upper end, is therefore no sign that it's stable. In the other limit, if its carbon can also become graphite with no barrier, which may be too easy, the precursor alone first goes on depositing at 575 °C in rev-vdW-DF2. Only bare C atoms and chains become graphite, so any other fragments can jam the face, and delay that by over 100 K. At 275 and 450 °C in rev-vdW-DF2; 350 °C in r²SCAN+rVV10; 275 °C in optB88-vdW; 300 °C in RPBE the cycles don't settle, but swing, and their mean is given. Such swings need the model's uniform layer, and may not be real. Near or below the simulated amounts of O*, DFT's layers rebuild the face or react, so their saturation is unsure, and a real face may go on reacting.", "rev-vdW-DF2": 0.0, "r²SCAN+rVV10": 0.0, "optB88-vdW": 0.0, "RPBE": 0.0}, {"member": "O3 and then H2", "note": "With shared crowding, 0 K. At 350 °C, in most or all of the last cycles, rev-vdW-DF2 favours solid C after MoCp(CO)2(NO), by 0.64 eV an atom; and MoO2 after O3, by 1.69 eV an atom; and Mo2C after H2, by 0.09 eV an atom. The model keeps such atoms on top, for another dose to remove, so a real film may be less pure, or that solid. The precursor's carbon has no sink in the model's main runs, so any that stays shuts the face, and limits the growth by assumption. A lack of deposition by the precursor alone, or a window's upper end, is therefore no sign that it's stable. In the other limit, if its carbon can also become graphite with no barrier, which may be too easy, the precursor alone first goes on depositing at 575 °C in rev-vdW-DF2. Only bare C atoms and chains become graphite, so any other fragments can jam the face, and delay that by over 100 K. At 375 to 400 °C in rev-vdW-DF2; 400 °C in r²SCAN+rVV10; 250 and 375 °C in optB88-vdW; 300 °C in RPBE the cycles don't settle, but swing, and their mean is given. Such swings need the model's uniform layer, and may not be real. Near or below the simulated amounts of O*, DFT's layers rebuild the face or react, so their saturation is unsure, and a real face may go on reacting.", "rev-vdW-DF2": 125.0, "r²SCAN+rVV10": 100.0, "optB88-vdW": 100.0, "RPBE": 125.0}, {"member": "chd", "note": "The precursor's carbon has no sink in the model's main runs, so any that stays shuts the face, and limits the growth by assumption. A lack of deposition by the precursor alone, or a window's upper end, is therefore no sign that it's stable. In the other limit, if its carbon can also become graphite with no barrier, which may be too easy, the precursor alone first goes on depositing at 575 °C in rev-vdW-DF2. Only bare C atoms and chains become graphite, so any other fragments can jam the face, and delay that by over 100 K.", "rev-vdW-DF2": 0.0, "r²SCAN+rVV10": 0.0, "optB88-vdW": 0.0, "RPBE": 0.0}], "agreement": {"margin": 25.0, "all methods but RPBE": {"on_each_member's_sign": {"agree": 1, "disagree": 0, "too_close_to_tell": 22}, "on_each_pair's_order": {"agree": 20, "disagree": 0, "too_close_to_tell": 233}}, "all methods": {"on_each_member's_sign": {"agree": 1, "disagree": 0, "too_close_to_tell": 22}, "on_each_pair's_order": {"agree": 20, "disagree": 0, "too_close_to_tell": 233}}, "r²SCAN+rVV10 against rev-vdW-DF2": {"on_each_member's_sign": {"agree": 1, "disagree": 0, "too_close_to_tell": 22}, "on_each_pair's_order": {"agree": 20, "disagree": 0, "too_close_to_tell": 233}, "mean_difference": -8.7, "mean_absolute_difference_as_percent_of_the_mean_size": null, "mean_absolute_difference_in_changes_between_members_as_percent_of_their_mean_size": 63.4}, "optB88-vdW against rev-vdW-DF2": {"on_each_member's_sign": {"agree": 2, "disagree": 0, "too_close_to_tell": 21}, "on_each_pair's_order": {"agree": 40, "disagree": 0, "too_close_to_tell": 213}, "mean_difference": -5.43, "mean_absolute_difference_as_percent_of_the_mean_size": null, "mean_absolute_difference_in_changes_between_members_as_percent_of_their_mean_size": 41.2}, "RPBE against rev-vdW-DF2": {"on_each_member's_sign": {"agree": 3, "disagree": 0, "too_close_to_tell": 20}, "on_each_pair's_order": {"agree": 60, "disagree": 0, "too_close_to_tell": 193}, "mean_difference": 0.0, "mean_absolute_difference_as_percent_of_the_mean_size": null, "mean_absolute_difference_in_changes_between_members_as_percent_of_their_mean_size": 0.0}}}]}